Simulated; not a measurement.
{"material": "Pm-3m MgAu(111) on Pa-3 RuS₂(100)", "family": "metals on semiconductors and insulators", "design": {"substrate": "RuS2", "film": "MgAu", "fit": 1}, "method": "One abrupt interface between two stoichiometric slabs in vacuum, at 0 K, with the film strained to the substrate. Indices are on the axes of each space group's standard setting. Each crystal was relaxed beforehand in r²SCAN+rVV10 in VASP. The learned potential PET-MAD ranked its faces and endings, and with D3 chose the arrangement, and but for magnetic metals and some other magnets set the film's thinning and inner displacements and each slab's far face, which DFT holds as they are. r²SCAN+rVV10 in our DFT code (PAW, 480 eV, dipole correction) relaxed up to 6 Å on each side of the interface, and the same atoms of each slab alone, for up to three pairs of endings. The values are those of the pair with the highest work of separation less the cost of its two cuts, which is the potential's less what the bare slabs gain in DFT. Band edges are those of the unstrained bulk crystals in HSE06, plus any spin–orbit shift from r²SCAN in VASP, lined up by the atoms' potentials in each slab's middle, and followed to the interface along any field there.", "check_against_measurements": {"summary": "The barriers were compared with published measurements on 249 pairs, whatever face was measured and with a pair's two barriers related by its measured gap, and were 0.45 eV off for electrons and 0.53 for holes (root mean square), with the largest misses on wide gaps. Their differences between two substrates under one metal beat predicting none, though for electrons only narrowly without the gaps of over 5 eV, but those between two metals on one substrate didn't: they were 0.44 eV off against 0.38, though 70% of those measured at 0.2 eV or more had the right sign. The works were compared with those of 62 pairs, mostly from liquid drops on ceramics or glass and then raised by 28% (the median by which the solid metals' calculated surface energies exceed their liquids' measured surface tensions), and were 0.76 J/m² too high on average, most of all on nitrides, SiC and diamond, and their differences were worse than predicting none (1.04 against 0.54 J/m²). The dipole is unchecked. Where two metals' barriers were calculated to differ by 0.65 eV or more, the measured difference was typically a third of that, so a ranking of metals is the calculation's, and may not hold in real contacts. The 25 electron barriers that were calculated at 0.6 eV or less, with 1.5 eV or more for holes, were 0.5 eV too low on average. About a fifth of the library was added after this comparison: most of its magnets, ordered alloys and semimetals, every crystal of over 24 atoms, and those with Pr, Nd or a noble gas. Eleven electron barriers with those metals, seven of them Cr's, were then 0.77 eV off, or 0.43 without Cr on BN, which was 2.2 eV too low. Three more were stopped unfinished.", "properties": {"electron barrier": {"bar": "missed, with an error in a change of substrate of 0.63 eV, against a bar of 0.40 and 1.31 for predicting no change", "least_change_taken_as_resolved": "0.65 eV"}, "hole barrier": {"bar": "missed, with an error in a change of substrate of 0.80 eV, against a bar of 0.40 and 1.71 for predicting no change", "least_change_taken_as_resolved": "0.8 eV"}}, "failed": {"a barrier's change between two metals on one substrate": "an error of 0.44 eV, against a bar of 0.40 and 0.38 for predicting no change", "work of separation": "an error in a change of 1.04 J/m², against a bar of 0.45 and 0.54 for predicting no change"}}, "known_limit": "Against measurements of liquid metals on crystals with a gap, this method's works of separation did worse than predicting no change. They are those of ideal, clean faces, and can be many times the measured ones, above all on diamond, SiC and nitrides.", "warnings": ["Nothing tests how far the two crystals would react in time, or whether this interface could be grown. Other faces, endings or oxygen contents can give very different values."], "caution": "Some of these results are doubtful; see the notes after them.", "substrate": {"formula": "RuS2", "space_group": "Pa-3", "lattice_lengths_A": [5.618, 5.618, 5.618], "face": "(100)", "cells_in_the_ending": 1, "outer_planes_before_relaxing": "S₂, Ru₂ at 0.6 Å, S₂ at 1.3 Å, S₂ at 2.8 Å", "on_the_relaxed_bare_face": "each element's outermost atom lies at a depth of 0.0 Å for S and 0.7 Å for Ru", "hse06_gap_eV": 1.75, "r2scan_rvv10_gap_without_spin_orbit_coupling_eV": 0.89, "spin_orbit_coupling_included": true, "bare_ionisation_energy_eV": 6.11, "bare_electron_affinity_eV": 4.36}, "film": {"formula": "MgAu", "space_group": "Pm-3m", "lattice_lengths_A": [3.253, 3.253, 3.253], "face": "(111)", "cells_in_the_ending": 1, "outer_planes_before_relaxing": "Mg, Au at 0.9 Å, Mg at 1.9 Å, Au at 2.8 Å", "on_the_relaxed_bare_face": "each element's outermost atom lies at a depth of 0.0 Å for Mg and 0.8 Å for Au", "note": "The lattice lengths are the unstrained crystal's, and the bare levels the strained film's.", "bare_work_function_eV": 3.57}, "fit": "5 cells of MgAu(111) on 3 of RuS₂(100), with [1-21] along [011], in 94.7 Å² and 214 atoms; the film is strained by +3.6% and −0.3% in the plane and −0.6% along its normal", "values": {"electron_barrier_eV": 0.2, "hole_barrier_eV": 1.55, "work_of_separation_J_per_m2": 1.4, "shortest_distance_across_A": 2.29, "interface_dipole_eV": -0.99}, "standard_errors": {"work_of_separation_J_per_m2": 0.01, "electron_barrier_eV": 0.2, "hole_barrier_eV": 0.2, "interface_dipole_eV": 0.39, "shortest_distance_across_A": 0.07}, "definitions": {"electron_barrier_eV": "The substrate's conduction edge less the Fermi level.", "hole_barrier_eV": "The Fermi level less the substrate's valence edge.", "work_of_separation_J_per_m2": "The energy to part the interface into two relaxed slabs, with the film still strained.", "shortest_distance_across_A": "The shortest distance between an atom of the substrate and one of the film.", "interface_dipole_eV": "How far joining raises the film's levels against the substrate's, from where a common vacuum level puts them.", "standard_errors": "Rough allowances for tied endings, a field in a slab, charge in r²SCAN's bands or a semimetal's gap on the k-mesh. They aren't statistical, and leave out the method's own error."}, "search": ["the learned potential PET-MAD, with D3's dispersion, relaxed 32 placings of 2 pairs of endings, and has a work of separation of 1.46 J/m² for this one", "RuS₂ ends, before relaxing and in one cell of its face, in S₂, Ru₂ at 0.6 Å, S₂ at 1.3 Å, S₂ at 2.8 Å", "MgAu ends, before relaxing and in one cell of its face, in Mg, Au at 0.9 Å, Mg at 1.9 Å, Au at 2.8 Å"], "other_endings": ["in the same DFT with MgAu ending in Au, Mg at 0.9 Å, Au at 1.9 Å, Mg at 2.8 Å, which ranks 0.01 J/m² behind: electron barrier 0.27 eV, hole barrier 1.47 eV, dipole −0.31 eV and work of separation 1.39 J/m², with a bare work function of 4.32 eV for MgAu and Mg–S nearest across (its joined cell's furthest atom, of Au, moved 1.16 Å; less sure, for charge in r²SCAN's own bands)", "another pair of endings ties with the first, in this ranking or in the potential's alone, so its values could have come first"], "bonding": "shortest distance across 2.29 Å (Mg–S, the film's atom first); contacts within 1.17 times their covalent radii and 0.7 Å of both atoms' shortest: Mg–S 9.5 per nm² at 2.29–2.87 Å, Au–S 1.1 per nm² at 2.67 Å, Mg–Ru 6.3 per nm² at 2.72–3.19 Å, Au–Ru 3.2 per nm² at 3.15–3.30 Å", "structure": {"cell_A": [[5.618, 5.618, 0.0], [-11.236, 5.618, 0.0], [0.0, 0.0, 48.0]], "symbols": "S S Ru Ru S S S S Ru Ru S S S S Ru Ru S S S S Ru Ru S S S S Ru Ru S S S S Ru Ru S S S S Ru Ru S S S S Ru Ru S S S S Ru Ru S S S S Ru Ru S S S S Ru Ru S S S S Ru Ru S S S S Ru Ru S S S S Ru Ru S S S S Ru Ru S S S S Ru Ru S S S S Ru Ru S S S S Ru Ru S S S S Ru Ru S S S S Ru Ru S S S S Ru Ru S S S S Ru Ru S S S S Ru Ru S S S S Ru Ru S S Au Mg Au Mg Au Mg Au Mg Au Mg Au Mg Au Mg Au Mg Au Mg Au Mg Au Mg Au Mg Au Mg Au Mg Au Mg Au Mg Au Mg Au Mg Au Mg Au Mg Au Mg Au Mg Au Mg Au Mg Au Mg Au Mg Au Mg Au Mg Au Mg Au Mg Au Mg Au Mg Au Mg Au Mg Au Mg", "substrate_atoms": 144, "positions_from_the_learned_potential_A": [[-2.18, 8.99, 6.91], [-0.63, 6.18, 6.91], [-5.65, 8.31, 7.61], [-2.77, 5.5, 7.61], [-3.44, 7.72, 8.12], [-4.99, 10.53, 8.12], [-7.8, 4.97, 9.68], [-0.62, 7.77, 9.68], [-5.63, 5.61, 10.32], [-2.79, 8.42, 10.32], [-3.45, 6.25, 10.97], [-4.98, 9.06, 10.96], [-2.18, 9.06, 12.51], [-0.63, 6.25, 12.51], [-5.62, 8.43, 13.14], [-2.81, 5.62, 13.14], [-3.44, 7.8, 13.77], [-4.99, 10.61, 13.77], [-7.8, 4.99, 15.32], [-0.63, 7.8, 15.32], [-5.62, 5.62, 15.95], [-2.81, 8.43, 15.95], [-3.44, 6.25, 16.57], [-4.99, 9.06, 16.57], [-2.18, 9.06, 18.13], [-0.63, 6.25, 18.13], [-5.62, 8.43, 18.75], [-2.81, 5.62, 18.75], [-3.44, 7.8, 19.38], [-4.99, 10.61, 19.38], [-7.8, 4.99, 20.93], [-0.63, 7.8, 20.93], [-5.62, 5.62, 21.56], [-2.81, 8.43, 21.56], [-3.44, 6.25, 22.19], [-4.99, 9.06, 22.19], [-2.18, 9.05, 23.75], [-0.64, 6.25, 23.75], [-5.62, 8.42, 24.39], [-2.82, 5.62, 24.39], [-3.46, 7.77, 25.0], [-4.97, 10.6, 24.99], [-7.77, 4.92, 26.58], [-0.68, 7.75, 26.57], [-5.6, 5.58, 27.21], [-2.86, 8.41, 27.13], [-3.55, 6.36, 27.91], [-4.88, 9.21, 27.87], [-7.79, 8.99, 6.91], [-6.25, 6.18, 6.91], [-0.03, 2.7, 7.61], [-8.39, 5.5, 7.61], [-9.06, 7.72, 8.12], [0.63, 4.91, 8.12], [3.43, 4.97, 9.68], [-6.24, 7.77, 9.68], [5.61, 5.61, 10.32], [-8.41, 8.42, 10.32], [-9.07, 6.25, 10.97], [0.64, 3.44, 10.96], [3.44, 3.44, 12.51], [-6.25, 6.25, 12.51], [0.0, 2.81, 13.14], [-8.43, 5.62, 13.14], [2.18, 2.18, 13.77], [0.63, 4.99, 13.77], [3.44, 4.99, 15.32], [-6.25, 7.8, 15.32], [0.0, 0.0, 15.95], [2.81, 2.81, 15.95], [-9.06, 6.25, 16.57], [0.63, 3.44, 16.57], [3.44, 3.44, 18.13], [-6.25, 6.25, 18.13], [0.0, 2.81, 18.75], [-8.43, 5.62, 18.75], [2.18, 2.18, 19.38], [0.63, 4.99, 19.38], [3.44, 4.99, 20.93], [-6.25, 7.8, 20.93], [0.0, 0.0, 21.56], [2.81, 2.81, 21.56], [-9.06, 6.25, 22.19], [0.63, 3.44, 22.19], [3.44, 3.44, 23.74], [-6.25, 6.24, 23.75], [0.0, 2.81, 24.38], [-8.43, 5.61, 24.39], [-9.06, 7.79, 25.01], [0.63, 4.98, 25.0], [3.48, 4.95, 26.56], [-6.31, 7.72, 26.54], [-11.2, 5.61, 27.08], [-8.45, 8.4, 27.16], [-9.08, 6.29, 27.78], [0.68, 3.49, 27.83], [-2.18, 3.38, 6.91], [-0.63, 0.56, 6.91], [-0.03, 8.31, 7.61], [2.85, 5.5, 7.61], [-3.44, 2.1, 8.12], [-4.99, 4.91, 8.12], [-2.18, 4.97, 9.68], [-0.62, 2.16, 9.68], [-0.01, 5.61, 10.32], [-2.79, 2.8, 10.32], [2.17, 6.25, 10.97], [-4.98, 3.44, 10.96], [-2.18, 3.44, 12.51], [-0.63, 0.63, 12.51], [-0.0, 8.43, 13.14], [2.81, 5.62, 13.14], [-3.44, 2.18, 13.77], [-4.99, 4.99, 13.77], [-2.18, 4.99, 15.32], [-0.63, 2.18, 15.32], [0.0, 5.62, 15.95], [-2.81, 2.81, 15.95], [2.18, 6.25, 16.57], [-4.99, 3.44, 16.57], [-2.18, 3.44, 18.13], [-0.63, 0.63, 18.13], [-0.0, 8.43, 18.75], [2.81, 5.62, 18.75], [-3.44, 2.18, 19.38], [-4.99, 4.99, 19.38], [-2.18, 4.99, 20.93], [-0.63, 2.18, 20.93], [0.0, 5.62, 21.56], [-2.81, 2.81, 21.56], [2.18, 6.25, 22.19], [-4.99, 3.44, 22.19], [-2.18, 3.44, 23.73], [-0.63, 0.63, 23.73], [0.0, 8.43, 24.4], [2.8, 5.61, 24.37], [-3.45, 2.19, 24.98], [-4.99, 4.98, 25.04], [-2.13, 4.95, 26.56], [-0.66, 2.13, 26.52], [0.01, 5.6, 27.14], [-2.8, 2.78, 27.12], [2.18, 6.31, 27.61], [-4.89, 3.47, 27.87], [-5.12, 5.53, 41.09], [-2.51, 4.76, 40.5], [-4.39, 2.89, 39.66], [-5.17, 5.48, 38.51], [-2.57, 4.71, 37.66], [-4.46, 2.81, 36.77], [-5.23, 5.4, 35.8], [-2.61, 4.65, 34.86], [-4.48, 2.76, 33.95], [-5.3, 5.36, 33.02], [-2.8, 4.63, 31.97], [-4.56, 2.73, 31.11], [-5.43, 5.45, 30.29], [-2.39, 4.58, 29.22], [2.75, 3.28, 41.09], [-5.88, 8.13, 40.5], [-7.76, 6.26, 39.66], [2.69, 3.23, 38.51], [-5.94, 8.08, 37.66], [-7.83, 6.18, 36.77], [2.63, 3.16, 35.8], [-5.98, 8.03, 34.86], [-7.88, 6.14, 33.99], [2.61, 3.13, 33.06], [-6.02, 7.97, 31.98], [-7.94, 6.0, 31.2], [2.68, 2.99, 30.37], [-6.34, 7.72, 29.15], [-3.99, 10.02, 41.09], [-7.01, 3.64, 40.5], [-3.27, 7.38, 39.66], [-4.05, 9.97, 38.51], [-7.06, 3.58, 37.66], [-3.33, 7.31, 36.77], [-4.11, 9.9, 35.8], [-1.49, 9.15, 34.86], [-3.38, 7.25, 33.94], [-4.14, 9.83, 33.04], [-1.51, 8.97, 31.98], [-3.39, 7.16, 31.06], [-4.1, 9.71, 30.37], [-1.4, 9.08, 29.25], [-0.62, 6.65, 41.09], [1.98, 5.89, 40.5], [0.11, 4.01, 39.66], [-0.68, 6.6, 38.51], [1.93, 5.83, 37.66], [0.04, 3.94, 36.77], [-0.74, 6.53, 35.8], [1.88, 5.78, 34.86], [-0.01, 3.89, 34.05], [-0.79, 6.46, 33.03], [1.86, 5.77, 32.16], [-0.14, 3.81, 31.36], [-0.72, 6.4, 30.3], [1.64, 5.29, 29.61], [-1.75, 2.16, 41.09], [0.86, 1.39, 40.5], [4.6, 5.14, 39.66], [-1.8, 2.11, 38.51], [0.8, 1.34, 37.66], [4.53, 5.06, 36.77], [-1.86, 2.03, 35.8], [0.76, 1.28, 34.86], [4.5, 5.04, 33.92], [-1.89, 2.01, 33.01], [0.76, 1.2, 32.05], [4.47, 4.99, 31.1], [-2.06, 2.01, 30.22], [0.46, 1.51, 29.4]], "relaxed_positions_A": [[-2.18, 8.99, 6.91], [-0.63, 6.18, 6.91], [-5.65, 8.31, 7.61], [-2.77, 5.5, 7.61], [-3.44, 7.72, 8.12], [-4.99, 10.53, 8.12], [-7.8, 4.97, 9.68], [-0.62, 7.77, 9.68], [-5.63, 5.61, 10.32], [-2.79, 8.42, 10.32], [-3.45, 6.25, 10.97], [-4.98, 9.06, 10.96], [-2.18, 9.06, 12.51], [-0.63, 6.25, 12.51], [-5.62, 8.43, 13.14], [-2.81, 5.62, 13.14], [-3.44, 7.8, 13.77], [-4.99, 10.61, 13.77], [-7.8, 4.99, 15.32], [-0.63, 7.8, 15.32], [-5.62, 5.62, 15.95], [-2.81, 8.43, 15.95], [-3.44, 6.25, 16.57], [-4.99, 9.06, 16.57], [-2.18, 9.06, 18.13], [-0.63, 6.25, 18.13], [-5.62, 8.43, 18.75], [-2.81, 5.62, 18.75], [-3.44, 7.8, 19.38], [-4.99, 10.61, 19.38], [-7.8, 4.99, 20.93], [-0.63, 7.8, 20.93], [-5.62, 5.62, 21.56], [-2.81, 8.43, 21.56], [-3.44, 6.25, 22.19], [-4.99, 9.06, 22.19], [-2.19, 9.05, 23.74], [-0.64, 6.25, 23.74], [-5.63, 8.41, 24.37], [-2.82, 5.61, 24.37], [-3.45, 7.78, 25.0], [-4.99, 10.6, 25.0], [-7.8, 4.92, 26.58], [-0.67, 7.76, 26.58], [-5.62, 5.54, 27.21], [-2.89, 8.4, 27.18], [-3.51, 6.27, 27.82], [-4.96, 9.11, 27.84], [-7.79, 8.99, 6.91], [-6.25, 6.18, 6.91], [-0.03, 2.7, 7.61], [-8.39, 5.5, 7.61], [-9.06, 7.72, 8.12], [0.63, 4.91, 8.12], [3.43, 4.97, 9.68], [-6.24, 7.77, 9.68], [5.61, 5.61, 10.32], [-8.41, 8.42, 10.32], [-9.07, 6.25, 10.97], [0.64, 3.44, 10.96], [3.44, 3.44, 12.51], [-6.25, 6.25, 12.51], [0.0, 2.81, 13.14], [-8.43, 5.62, 13.14], [2.18, 2.18, 13.77], [0.63, 4.99, 13.77], [3.44, 4.99, 15.32], [-6.25, 7.8, 15.32], [0.0, 0.0, 15.95], [2.81, 2.81, 15.95], [-9.06, 6.25, 16.57], [0.63, 3.44, 16.57], [3.44, 3.44, 18.13], [-6.25, 6.25, 18.13], [0.0, 2.81, 18.75], [-8.43, 5.62, 18.75], [2.18, 2.18, 19.38], [0.63, 4.99, 19.38], [3.44, 4.99, 20.93], [-6.25, 7.8, 20.93], [0.0, 0.0, 21.56], [2.81, 2.81, 21.56], [-9.06, 6.25, 22.19], [0.63, 3.44, 22.19], [3.43, 3.44, 23.74], [-6.26, 6.24, 23.74], [-0.01, 2.8, 24.37], [-8.43, 5.61, 24.38], [-9.07, 7.79, 25.01], [0.61, 4.98, 25.01], [3.44, 4.93, 26.56], [-6.31, 7.73, 26.53], [-11.24, 5.58, 27.14], [-8.49, 8.38, 27.17], [-9.09, 6.24, 27.74], [0.61, 3.43, 27.77], [-2.18, 3.38, 6.91], [-0.63, 0.56, 6.91], [-0.03, 8.31, 7.61], [2.85, 5.5, 7.61], [-3.44, 2.1, 8.12], [-4.99, 4.91, 8.12], [-2.18, 4.97, 9.68], [-0.62, 2.16, 9.68], [-0.01, 5.61, 10.32], [-2.79, 2.8, 10.32], [2.17, 6.25, 10.97], [-4.98, 3.44, 10.96], [-2.18, 3.44, 12.51], [-0.63, 0.63, 12.51], [0.0, 8.43, 13.14], [2.81, 5.62, 13.14], [-3.44, 2.18, 13.77], [-4.99, 4.99, 13.77], [-2.18, 4.99, 15.32], [-0.63, 2.18, 15.32], [0.0, 5.62, 15.95], [-2.81, 2.81, 15.95], [2.18, 6.25, 16.57], [-4.99, 3.44, 16.57], [-2.18, 3.44, 18.13], [-0.63, 0.63, 18.13], [0.0, 8.43, 18.75], [2.81, 5.62, 18.75], [-3.44, 2.18, 19.38], [-4.99, 4.99, 19.38], [-2.18, 4.99, 20.93], [-0.63, 2.18, 20.93], [0.0, 5.62, 21.56], [-2.81, 2.81, 21.56], [2.18, 6.25, 22.19], [-4.99, 3.44, 22.19], [-2.18, 3.44, 23.73], [-0.64, 0.63, 23.73], [-0.01, 8.42, 24.38], [2.8, 5.61, 24.36], [-3.45, 2.19, 24.98], [-5.0, 4.98, 25.02], [-2.18, 4.97, 26.56], [-0.67, 2.14, 26.53], [-0.01, 5.58, 27.16], [-2.82, 2.76, 27.15], [2.14, 6.28, 27.61], [-4.95, 3.41, 27.8], [-5.05, 5.52, 41.15], [-2.45, 4.76, 40.55], [-4.32, 2.88, 39.72], [-5.11, 5.47, 38.57], [-2.5, 4.7, 37.72], [-4.39, 2.81, 36.83], [-5.17, 5.4, 35.86], [-2.54, 4.65, 34.92], [-4.4, 2.77, 33.94], [-5.23, 5.39, 33.08], [-2.73, 4.72, 32.0], [-4.45, 2.77, 31.09], [-5.36, 5.48, 30.35], [-2.28, 4.59, 29.23], [2.81, 3.28, 41.15], [-5.82, 8.13, 40.55], [-7.69, 6.26, 39.72], [2.76, 3.23, 38.57], [-5.87, 8.07, 37.72], [-7.76, 6.18, 36.83], [2.7, 3.15, 35.86], [-5.92, 8.02, 34.92], [-7.8, 6.12, 34.03], [2.7, 3.15, 33.13], [-5.98, 8.01, 31.99], [-7.91, 5.98, 31.25], [2.72, 2.99, 30.45], [-6.41, 7.64, 29.15], [-3.93, 10.02, 41.15], [-6.94, 3.64, 40.55], [-3.2, 7.38, 39.72], [-3.98, 9.97, 38.57], [-7.0, 3.58, 37.72], [-3.27, 7.3, 36.83], [-4.04, 9.89, 35.86], [-1.42, 9.14, 34.92], [-3.32, 7.28, 33.93], [-4.08, 9.84, 33.01], [-1.37, 9.01, 32.08], [-3.31, 7.24, 31.05], [-4.0, 9.73, 30.25], [-1.35, 9.15, 29.29], [-0.56, 6.65, 41.15], [2.05, 5.88, 40.55], [0.17, 4.01, 39.72], [-0.61, 6.6, 38.57], [1.99, 5.83, 37.72], [0.1, 3.93, 36.83], [-0.67, 6.52, 35.86], [1.95, 5.77, 34.92], [0.08, 3.87, 34.08], [-0.72, 6.47, 33.07], [1.92, 5.8, 32.19], [-0.11, 3.85, 31.38], [-0.64, 6.44, 30.29], [1.74, 5.29, 29.64], [-1.68, 2.15, 41.15], [0.92, 1.39, 40.55], [4.67, 5.13, 39.72], [-1.74, 2.1, 38.57], [0.87, 1.33, 37.72], [4.6, 5.06, 36.83], [-1.8, 2.03, 35.86], [0.83, 1.28, 34.92], [4.59, 5.05, 33.88], [-1.84, 2.04, 33.02], [0.82, 1.3, 32.13], [4.59, 5.02, 31.04], [-2.0, 2.0, 30.13], [0.57, 1.55, 29.45]], "largest_force_eV_per_A": 0.056}, "notes_on_the_results": {"warnings": ["The Fermi level has reached r²SCAN's own conduction band, whose carriers hold it back, so the barriers are less sure. The edges are read just behind the relaxed atoms."]}, "run_times": ["structure search with the learned potential PET-MAD and D3 (214 atoms): 481 s on 16 vCPUs (AMD EPYC).", "r²SCAN+rVV10 potentials and edges of a bulk crystal in our DFT code (12 atoms): 5 s on 16 vCPUs (AMD EPYC).", "HSE06 band edges of a bulk crystal in our DFT code (12 atoms): 9 s on 16 vCPUs (AMD EPYC).", "r²SCAN+rVV10 relaxation of a slab in our DFT code, 5 runs (70 to 214 atoms): 105 to 580 s each on 16 vCPUs (AMD EPYC, Intel Xeon).", "r²SCAN+rVV10 single point of a slab in our DFT code, 2 runs (214 atoms): 388 to 751 s each on 60 vCPUs (AMD EPYC, Intel Xeon).", "r²SCAN+rVV10 single point of a slab in our DFT code, 3 runs (70 to 144 atoms): 73 to 242 s each on 16 vCPUs (AMD EPYC)."]}